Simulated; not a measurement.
{"formula": "ZnAtO3(OH)", "space_group": "Cc", "property": "Bader charges", "method": {"name": "r²SCAN, with Bader's analysis of the density", "program": "our DFT code", "known_error": "In our tests on over 100 crystals, our DFT code's and VASP's mean charges of an element differed by 0.01 e in the median, and by about 0.3 e at most, in perchlorates, where our DFT code's match a calculation with all the electrons."}, "notes": ["Sites are numbered by element in the order of the structure's list, and are given only where an element's atoms differ by 0.05 e or more.", "A Bader charge is not an oxidation state: in a salt it's usually smaller, and in an alloy it also counts how the atoms share the space.", "Our own script averages the atoms' charges, and gives any maximum of the density on a bond between two like atoms of a non-metal or metalloid to those atoms.", "The values leave out spin–orbit coupling.", "The remaining notes are on the crystal's structure and ground state.", "Nearly all the compounds of At from which the hull is built are copies of like elements' compounds, so a missing competing phase is likelier than usual.", "Spin–orbit coupling, left out unless a result names it, is strong in At. In our r²SCAN tests it raised four astatides' formation energies by 0.2 eV per At atom, lowered KAtF₄'s by as much, and narrowed the astatides' gaps by up to 0.9 eV.", "The gap in r²SCAN is typically 20 to 30% too narrow, by our tests.", "With spin–orbit coupling a gap in r²SCAN is usually too narrow, so it needn't be nearer the real one than the gap without."], "caution": "The crystal's structure or ground state is in some doubt; see the notes after the results.", "structure": {"cell": {"a": 5.696, "b": 11.25, "c": 6.202, "beta": 88.32}, "sites": [["Zn", "4a", 0, 0.0157, 0], ["At", "4a", 0.2477, 0.2664, 0.7918], ["O", "4a", 0.2052, 0.0388, 0.7267], ["O", "4a", 0.2371, 0.4334, 0.8847], ["O", "4a", 0.4869, 0.2144, 0.1072], ["O", "4a", 0.4821, 0.3111, 0.5474], ["H", "4a", 0.3493, -0.0074, 0.7246]], "relaxed_in": "r²SCAN", "starting_structure": "a guess, made by putting other elements into another crystal's structure, with its cell estimated from like compounds, by learned potentials and a fit to DFT's volumes"}, "values": {"mean_charges_e": {"Zn": 1.35, "At": 2.78, "O": -1.19, "H": 0.61}, "charges_of_unlike_sites_e": {"O1": -1.26, "O2": -1.15, "O3": -1.14, "O4": -1.2}, "mean_basin_volumes_Å3": {"Zn": 11.0, "At": 16.7, "O": 17.1, "H": 2.8}}, "ground_state": {"method": "r²SCAN", "program": "our DFT code", "energy_above_hull_meV_per_atom": 56, "magnetic_order": "none"}, "notes_on_the_results": {"notes": ["The remaining notes are on the crystal's structure and ground state.", "The crystal's relaxation moved far from the starting structure.", "Another structure of this formula, one built by analogy with a form of ZnHIO₄, in space group Ama2, lies 33 meV per atom below the crystal."]}, "run_times": {"this_property": ["Our DFT code, r²SCAN single point with Bader charges (14 atoms, 200 k-points): 73 s on 4 vCPUs (Intel Xeon)."]}}